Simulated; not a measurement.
{"series": "Reactions with HCl in the gas: protolysis, by its H–Cl, at a precursor's MeCp", "what_changes": "the precursor, which may be a fragment of one or the product of its earlier exchanges, and may never have been made", "about": "These values are gathered from the members' own records, and the series may have further members that aren't given here. A pair of members is compared in the methods that have both. The methods disagree on it if two put it in opposite orders, each by more than any stated margin, and it's otherwise too close to tell if one is within that margin. Signs are counted likewise. A percentage is null where the mean size is within the margin. Agreement between methods doesn't show that they're right.", "quantities": [{"quantity": "the reaction's enthalpy at 298 K, in kJ/mol", "methods_and_checks": ["Single points in def2-TZVPD in PySCF, on ωB97X-D3(BJ) structures (or in a few cases ωB97X-V's) that the learned potential OrbMol-v2 proposed, with harmonic thermal terms. Each is one reaction of free molecules in the gas, which was listed by rule, and the pair may react faster in another way. Against measurements on small molecules, ωB97M-V missed three of our five marks. Its reaction enthalpies are off by 7 kJ/mol on average (8%) in 27 cases with no transition metal, which passed, and by 20 (24%) in 14 with one, which missed. Its 16 rates of abstraction are off threefold on average, which passed. Its 12 other rates are off twentyfold, and their changes between like cases by 106%, which missed. The worst are its only two of transition metals: Ti(NMe2)4 with NH3 is ten million times too slow, for no known reason, and Fe(CO)4 with H2, which changes spin, 20,000 times too fast. Its 20 activation energies are off by 7 kJ/mol (42%), which missed. In that order CCSD(T), which lacks that Ti case, is off by 6%, 16%, elevenfold, eightfold and 21%. Four more cases have no calculated rate. Nearly all the rates are of silanes and germanes, and none is of Mo, W, Ru, Rh or Ir, nor of an exchange between centres, a silylation, an addition to an oxo or a transfer of O."], "members": [{"member": "Ir(MeCp)(chd) + HCl → Ir(chd)Cl + MeCpH (MeCp is methylcyclopentadienyl, C6H7) (chd is 1,3-cyclohexadiene, C6H8)", "ωB97M-V": 109.7, "PW6B95-D3(BJ)": 101.7, "PBE0-D3(BJ)": 101.7, "r²SCAN-D4": 87.2}, {"member": "Ir(MeCp)(cod) + HCl → Ir(cod)Cl + MeCpH (MeCp is methylcyclopentadienyl, C6H7) (cod is 1,5-cyclooctadiene, C8H12)", "ωB97M-V": 112.7, "PW6B95-D3(BJ)": 101.6, "PBE0-D3(BJ)": 101.6, "r²SCAN-D4": 89.1}, {"member": "Pt(MeCp)(CH3)3 + HCl → Pt(CH3)3Cl + MeCpH (MeCp is methylcyclopentadienyl, C6H7)", "note": "Its own record has doubts.", "ωB97M-V": 51.3, "PW6B95-D3(BJ)": 46.3, "PBE0-D3(BJ)": 43.1, "r²SCAN-D4": 34.7}, {"member": "Rh(MeCp)(chd) + HCl → Rh(chd)Cl + MeCpH (MeCp is methylcyclopentadienyl, C6H7) (chd is 1,3-cyclohexadiene, C6H8)", "ωB97M-V": 91.0, "PW6B95-D3(BJ)": 87.4, "PBE0-D3(BJ)": 85.8, "r²SCAN-D4": 82.3}, {"member": "Ru(MeCp)2 + HCl → Ru(MeCp)Cl + MeCpH (MeCp is methylcyclopentadienyl, C6H7)", "ωB97M-V": 193.5, "PW6B95-D3(BJ)": 191.9, "PBE0-D3(BJ)": 190.3, "r²SCAN-D4": 181.0}, {"member": "Sc(MeCp)3 + HCl → Sc(MeCp)2Cl + MeCpH (MeCp is methylcyclopentadienyl, C6H7)", "note": "Its own record has doubts.", "ωB97M-V": -104.3, "PW6B95-D3(BJ)": -91.0, "PBE0-D3(BJ)": -106.2, "r²SCAN-D4": -106.7}], "agreement": {"margin": 4.0, "all methods": {"on_each_member's_sign": {"agree": 6, "disagree": 0}, "on_each_pair's_order": {"agree": 14, "disagree": 0, "too_close_to_tell": 1}}, "PW6B95-D3(BJ) against ωB97M-V": {"on_each_member's_sign": {"agree": 6, "disagree": 0}, "on_each_pair's_order": {"agree": 14, "disagree": 0, "too_close_to_tell": 1}, "mean_difference": -2.67, "mean_absolute_difference_as_percent_of_the_mean_size": 6.4, "mean_absolute_difference_in_changes_between_members_as_percent_of_their_mean_size": 8.4}, "PBE0-D3(BJ) against ωB97M-V": {"on_each_member's_sign": {"agree": 6, "disagree": 0}, "on_each_pair's_order": {"agree": 14, "disagree": 0, "too_close_to_tell": 1}, "mean_difference": -6.27, "mean_absolute_difference_as_percent_of_the_mean_size": 5.7, "mean_absolute_difference_in_changes_between_members_as_percent_of_their_mean_size": 3.8}, "r²SCAN-D4 against ωB97M-V": {"on_each_member's_sign": {"agree": 6, "disagree": 0}, "on_each_pair's_order": {"agree": 14, "disagree": 0, "too_close_to_tell": 1}, "mean_difference": -14.4, "mean_absolute_difference_as_percent_of_the_mean_size": 13.0, "mean_absolute_difference_in_changes_between_members_as_percent_of_their_mean_size": 9.0}}}, {"quantity": "the enthalpy of the fastest path's highest saddle over the free reactants at 298 K, in kJ/mol", "methods_and_checks": ["Single points in def2-TZVPD in PySCF, on ωB97X-D3(BJ) structures (or in a few cases ωB97X-V's) that the learned potential OrbMol-v2 proposed, with harmonic thermal terms. Each is one reaction of free molecules in the gas, which was listed by rule, and the pair may react faster in another way. Against measurements on small molecules, ωB97M-V missed three of our five marks. Its reaction enthalpies are off by 7 kJ/mol on average (8%) in 27 cases with no transition metal, which passed, and by 20 (24%) in 14 with one, which missed. Its 16 rates of abstraction are off threefold on average, which passed. Its 12 other rates are off twentyfold, and their changes between like cases by 106%, which missed. The worst are its only two of transition metals: Ti(NMe2)4 with NH3 is ten million times too slow, for no known reason, and Fe(CO)4 with H2, which changes spin, 20,000 times too fast. Its 20 activation energies are off by 7 kJ/mol (42%), which missed. In that order CCSD(T), which lacks that Ti case, is off by 6%, 16%, elevenfold, eightfold and 21%. Four more cases have no calculated rate. Nearly all the rates are of silanes and germanes, and none is of Mo, W, Ru, Rh or Ir, nor of an exchange between centres, a silylation, an addition to an oxo or a transfer of O."], "members": [{"member": "Ir(MeCp)(chd) + HCl → Ir(chd)Cl + MeCpH (MeCp is methylcyclopentadienyl, C6H7) (chd is 1,3-cyclohexadiene, C6H8)", "ωB97M-V": 117.5, "PW6B95-D3(BJ)": 109.2, "PBE0-D3(BJ)": 104.3, "r²SCAN-D4": 91.8}, {"member": "Ir(MeCp)(cod) + HCl → Ir(cod)Cl + MeCpH (MeCp is methylcyclopentadienyl, C6H7) (cod is 1,5-cyclooctadiene, C8H12)", "ωB97M-V": 100.1, "PW6B95-D3(BJ)": 89.7, "PBE0-D3(BJ)": 87.5, "r²SCAN-D4": 75.2}, {"member": "Pt(MeCp)(CH3)3 + HCl → Pt(CH3)3Cl + MeCpH (MeCp is methylcyclopentadienyl, C6H7)", "note": "Its own record has doubts.", "ωB97M-V": 73.0, "PW6B95-D3(BJ)": 64.7, "PBE0-D3(BJ)": 57.3, "r²SCAN-D4": 47.1}, {"member": "Rh(MeCp)(chd) + HCl → Rh(chd)Cl + MeCpH (MeCp is methylcyclopentadienyl, C6H7) (chd is 1,3-cyclohexadiene, C6H8)", "ωB97M-V": 88.6, "PW6B95-D3(BJ)": 82.5, "PBE0-D3(BJ)": 76.8, "r²SCAN-D4": 66.8}, {"member": "Ru(MeCp)2 + HCl → Ru(MeCp)Cl + MeCpH (MeCp is methylcyclopentadienyl, C6H7)", "ωB97M-V": 139.0, "PW6B95-D3(BJ)": 131.4, "PBE0-D3(BJ)": 128.2, "r²SCAN-D4": 115.0}], "agreement": {"margin": 4.0, "all methods": {"on_each_member's_sign": {"agree": 5, "disagree": 0}, "on_each_pair's_order": {"agree": 10, "disagree": 0}}, "PW6B95-D3(BJ) against ωB97M-V": {"on_each_member's_sign": {"agree": 5, "disagree": 0}, "on_each_pair's_order": {"agree": 10, "disagree": 0}, "mean_difference": -8.14, "mean_absolute_difference_as_percent_of_the_mean_size": 7.9, "mean_absolute_difference_in_changes_between_members_as_percent_of_their_mean_size": 5.8}, "PBE0-D3(BJ) against ωB97M-V": {"on_each_member's_sign": {"agree": 5, "disagree": 0}, "on_each_pair's_order": {"agree": 10, "disagree": 0}, "mean_difference": -12.8, "mean_absolute_difference_as_percent_of_the_mean_size": 12.4, "mean_absolute_difference_in_changes_between_members_as_percent_of_their_mean_size": 7.0}, "r²SCAN-D4 against ωB97M-V": {"on_each_member's_sign": {"agree": 5, "disagree": 0}, "on_each_pair's_order": {"agree": 10, "disagree": 0}, "mean_difference": -24.5, "mean_absolute_difference_as_percent_of_the_mean_size": 23.6, "mean_absolute_difference_in_changes_between_members_as_percent_of_their_mean_size": 6.2}}}]}